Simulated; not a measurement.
{"material": "R-3m NaLuS₂(0001) on P6₃/mmc MoSe₂(0001)", "family": "junctions of semiconductors and insulators", "design": {"substrate": "MoSe2", "film": "NaLuS2", "fit": 1}, "method": "One abrupt interface between two stoichiometric slabs in vacuum, at 0 K, with the film strained to the substrate. Indices are on the axes of each space group's standard setting. Each crystal was relaxed beforehand in r²SCAN+rVV10 in VASP. The learned potential PET-MAD ranked its faces and endings, and with D3 chose the arrangement, and but for magnetic metals and some other magnets set the film's thinning and inner displacements and each slab's far face, which DFT holds as they are. r²SCAN+rVV10 in our DFT code (PAW, 480 eV, dipole correction) relaxed up to 6 Å on each side of the interface, and the same atoms of each slab alone, for up to three pairs of endings. The values are those of the pair with the highest work of separation less the cost of its two cuts, which is the potential's less what the bare slabs gain in DFT. Band edges are those of the unstrained bulk crystals in HSE06, plus any spin–orbit shift from r²SCAN in VASP, lined up by the atoms' potentials in each slab's middle, and followed to the interface along any field there.", "check_against_measurements": {"summary": "The valence offsets were compared with published measurements on 103 pairs, whatever face was measured, and the conduction offsets on 40, many of them derived from measured gaps. They were 0.91 and 0.93 eV off (root mean square). Half of the valence offsets were within 0.38 eV, but 19 missed by over 1 eV, and the worst by 3.9 eV. Sorted afterwards, those with a face that is said to be made neutral by a partly filled plane, or with a warning of a field, did no better than predicting no change, and those with a gap of over 6 eV were about 1.2 eV off. The work and the dipole are unchecked. About a fifth of the library was added after this comparison: most of its magnets, ordered alloys and semimetals, every crystal of over 24 atoms, and those with Pr, Nd or a noble gas.", "properties": {"valence offset": {"bar": "missed, with a mean error in a change of 0.92 eV, against a bar of 0.35 and 1.76 for predicting no change", "least_change_taken_as_resolved": "0.95 eV"}, "conduction offset": {"bar": "missed, with a mean error in a change of 0.70 eV, against a bar of 0.35 and 1.42 for predicting no change", "least_change_taken_as_resolved": "0.95 eV"}}}, "known_limit": "Where our DFT code holds a lanthanide's 4f shell in the core, it uses pslibrary's PAW files with an added f projector. That projector was set by agreement with VASP, so a repeat in VASP isn't wholly independent.", "warnings": ["The 4f electrons of Lu are held in the core, as for a trivalent atom, by pslibrary's PAW files with an added f projector that was set by agreement with VASP.", "Nothing tests how far the two crystals would react in time, or whether this interface could be grown. Other faces, endings or oxygen contents can give very different values."], "caution": "Some of these results are doubtful; see the notes after them.", "substrate": {"formula": "MoSe2", "space_group": "P6_3/mmc", "lattice_lengths_A": [3.31, 3.31, 13.126], "face": "(0001)", "cells_in_the_ending": 1, "outer_planes_before_relaxing": "Se, Mo at 1.7 Å", "on_the_relaxed_bare_face": "each element's outermost atom lies at a depth of 0.0 Å for Se and 1.7 Å for Mo", "hse06_gap_eV": 1.4, "r2scan_rvv10_gap_without_spin_orbit_coupling_eV": 1.0, "spin_orbit_coupling_included": true, "bare_ionisation_energy_eV": 5.4, "bare_electron_affinity_eV": 4.0}, "film": {"formula": "NaLuS2", "space_group": "R-3m", "lattice_lengths_A": [3.865, 3.865, 19.616], "face": "(0001)", "cells_in_the_ending": 2, "outer_planes_before_relaxing": "Na, S₂ at 1.8 Å", "on_the_relaxed_bare_face": "each element's outermost atom lies at a depth of 0.0 Å for Na, 1.4 Å for S and 2.9 Å for Lu", "note": "The lattice lengths are the unstrained crystal's, and the bare levels the strained film's.", "hse06_gap_eV": 3.25, "r2scan_rvv10_gap_without_spin_orbit_coupling_eV": 2.73, "spin_orbit_coupling_included": true, "bare_ionisation_energy_eV": 3.3, "bare_electron_affinity_eV": 0.05}, "fit": "6 cells of NaLuS₂(0001) on 8 of MoSe₂(0001), with [1-100] along [11-20], in 75.9 Å² and 168 atoms; the film is strained by −1.1% and −1.1% in the plane and +0.9% along its normal", "values": {"valence_offset_eV": 0.87, "conduction_offset_eV": 2.71, "work_of_separation_J_per_m2": 0.29, "shortest_distance_across_A": 2.83, "interface_dipole_eV": -1.23, "alignment": "staggered (type II), with the lower conduction edge in MoSe₂ and the higher valence edge in NaLuS₂"}, "standard_errors": {}, "definitions": {"valence_offset_eV": "The film's valence edge less the substrate's.", "conduction_offset_eV": "The film's conduction edge less the substrate's.", "work_of_separation_J_per_m2": "The energy to part the interface into two relaxed slabs, with the film still strained.", "shortest_distance_across_A": "The shortest distance between an atom of the substrate and one of the film.", "interface_dipole_eV": "How far joining raises the film's levels against the substrate's, from where a common vacuum level puts them."}, "search": ["the learned potential PET-MAD, with D3's dispersion, relaxed 32 placings, and has a work of separation of 0.57 J/m² for this one", "MoSe₂ ends, before relaxing and in one cell of its face, in Se, Mo at 1.7 Å", "NaLuS₂(0001) is made neutral by a partly filled outer plane, and ends, before relaxing and in 2 cells of its face, in Na, S₂ at 1.8 Å"], "other_endings": [], "bonding": "shortest distance across 2.83 Å (Na–Se, the film's atom first); contacts within 1.17 times their covalent radii and 0.7 Å of both atoms' shortest: Na–Se 6.6 per nm² at 2.83–3.28 Å", "structure": {"cell_A": [[6.62, 0.0, 0.0], [0.0, 11.466, 0.0], [0.0, 0.0, 60.48]], "symbols": "Se Mo Se Se Mo Se Se Mo Se Se Mo Se Se Mo Se Se Mo Se Se Mo Se Se Mo Se Se Mo Se Se Mo Se Se Mo Se Se Mo Se Se Mo Se Se Mo Se Se Mo Se Se Mo Se Se Mo Se Se Mo Se Se Mo Se Se Mo Se Se Mo Se Se Mo Se Se Mo Se Se Mo Se Se Mo Se Se Mo Se Se Mo Se Se Mo Se Se Mo Se Se Mo Se Se Mo Se Se Mo Se Na S S Lu Lu S S Na Na S S Lu Lu S S Na Na S S Lu Lu S S Na Na S S Lu Lu S S Na Na S S Lu Lu S S Na Na S S Lu Lu S S Na Na S S Lu Lu S S Na Na S S Lu Lu S S Na Na S S Lu Lu S S Na", "substrate_atoms": 96, "positions_from_the_learned_potential_A": [[1.66, 0.96, 7.88], [0.0, 1.91, 9.54], [1.66, 0.95, 11.18], [6.62, 1.91, 14.47], [1.66, 0.96, 16.13], [6.62, 1.91, 17.79], [1.66, 0.96, 21.03], [6.62, 1.91, 22.69], [1.66, 0.96, 24.35], [6.6, 1.93, 27.66], [1.64, 0.97, 29.31], [6.6, 1.91, 30.95], [4.97, 0.96, 7.88], [3.31, 1.91, 9.54], [4.97, 0.95, 11.18], [3.31, 1.91, 14.47], [4.96, 0.96, 16.13], [3.31, 1.91, 17.79], [4.96, 0.96, 21.03], [3.31, 1.91, 22.69], [4.96, 0.96, 24.35], [3.29, 1.94, 27.66], [4.93, 0.97, 29.31], [3.29, 1.92, 30.98], [3.31, 3.82, 7.88], [1.66, 4.78, 9.54], [3.31, 3.82, 11.18], [1.66, 4.78, 14.47], [3.31, 3.82, 16.13], [1.66, 4.78, 17.79], [3.31, 3.82, 21.03], [1.66, 4.78, 22.69], [3.31, 3.82, 24.35], [1.64, 4.78, 27.66], [3.29, 3.83, 29.32], [1.64, 4.79, 30.97], [1.66, 6.69, 7.88], [0.0, 7.64, 9.54], [1.66, 6.69, 11.18], [6.62, 7.64, 14.47], [1.66, 6.69, 16.13], [6.62, 7.64, 17.79], [1.66, 6.69, 21.03], [6.62, 7.64, 22.69], [1.66, 6.69, 24.35], [6.6, 7.65, 27.65], [1.65, 6.7, 29.31], [6.61, 7.68, 30.9], [0.0, 3.82, 7.88], [4.97, 4.78, 9.54], [0.0, 3.82, 11.18], [4.96, 4.78, 14.47], [6.62, 3.82, 16.13], [4.96, 4.78, 17.79], [6.62, 3.82, 21.03], [4.96, 4.78, 22.69], [6.62, 3.82, 24.35], [4.94, 4.78, 27.66], [6.6, 3.84, 29.31], [4.94, 4.8, 30.97], [4.97, 6.69, 7.88], [3.31, 7.64, 9.54], [4.97, 6.69, 11.18], [3.31, 7.64, 14.47], [4.96, 6.69, 16.13], [3.31, 7.64, 17.79], [4.96, 6.69, 21.03], [3.31, 7.64, 22.69], [4.96, 6.69, 24.35], [3.29, 7.66, 27.64], [4.93, 6.7, 29.3], [3.29, 7.66, 30.97], [3.31, 9.55, 7.88], [1.66, 10.51, 9.54], [3.31, 9.55, 11.18], [1.66, 10.51, 14.47], [3.31, 9.56, 16.13], [1.66, 10.51, 17.79], [3.31, 9.56, 21.03], [1.66, 10.51, 22.69], [3.31, 9.56, 24.35], [1.64, 10.53, 27.64], [3.28, 9.56, 29.3], [1.64, 10.52, 30.96], [0.0, 9.55, 7.88], [4.97, 10.51, 9.54], [0.0, 9.55, 11.18], [4.96, 10.51, 14.47], [6.62, 9.56, 16.13], [4.96, 10.51, 17.79], [6.62, 9.56, 21.03], [4.96, 10.51, 22.69], [6.62, 9.56, 24.35], [4.94, 10.53, 27.64], [6.61, 9.59, 29.29], [4.93, 10.52, 30.94], [6.36, 11.02, 52.6], [1.93, 11.02, 51.17], [5.22, 1.47, 51.21], [4.11, 11.02, 49.7], [0.83, 1.47, 49.67], [6.32, 11.02, 48.19], [3.03, 1.47, 48.18], [5.23, 1.47, 46.4], [1.92, 11.02, 46.4], [0.82, 1.47, 44.6], [4.13, 11.02, 44.6], [3.02, 1.47, 43.1], [6.33, 11.02, 43.1], [5.23, 1.47, 41.61], [1.92, 11.02, 41.61], [4.13, 11.02, 39.8], [0.82, 1.47, 39.8], [6.35, 11.02, 38.05], [3.02, 1.46, 38.06], [1.94, 11.02, 36.51], [5.21, 1.46, 36.53], [4.13, 11.02, 35.06], [0.82, 1.47, 35.05], [6.37, 11.04, 33.48], [6.36, 3.38, 52.6], [1.93, 3.38, 51.17], [5.22, 5.29, 51.21], [4.11, 3.37, 49.7], [0.83, 5.29, 49.67], [6.32, 3.38, 48.19], [3.03, 5.29, 48.18], [5.23, 5.29, 46.4], [1.92, 3.38, 46.4], [0.82, 5.29, 44.6], [4.13, 3.38, 44.6], [3.02, 5.29, 43.1], [6.33, 3.38, 43.1], [5.23, 5.29, 41.61], [1.92, 3.38, 41.61], [4.13, 3.38, 39.8], [0.82, 5.29, 39.8], [6.34, 3.37, 38.06], [3.01, 5.29, 38.07], [1.94, 3.37, 36.53], [5.21, 5.28, 36.56], [4.12, 3.38, 35.08], [0.81, 5.28, 35.08], [6.32, 3.41, 33.51], [6.36, 7.2, 52.6], [1.93, 7.2, 51.17], [5.22, 9.11, 51.21], [4.11, 7.2, 49.7], [0.83, 9.11, 49.67], [6.32, 7.2, 48.19], [3.03, 9.11, 48.18], [5.23, 9.11, 46.4], [1.92, 7.2, 46.4], [0.82, 9.11, 44.6], [4.13, 7.2, 44.6], [3.02, 9.11, 43.1], [6.33, 7.2, 43.1], [5.23, 9.11, 41.61], [1.92, 7.2, 41.61], [4.13, 7.2, 39.8], [0.82, 9.11, 39.8], [6.34, 7.2, 38.07], [3.01, 9.12, 38.06], [1.93, 7.2, 36.54], [5.21, 9.11, 36.54], [4.11, 7.19, 35.1], [0.82, 9.11, 35.05], [6.28, 7.15, 33.6]], "relaxed_positions_A": [[1.66, 0.96, 7.88], [0.0, 1.91, 9.54], [1.66, 0.95, 11.18], [6.62, 1.91, 14.47], [1.66, 0.96, 16.13], [6.62, 1.91, 17.79], [1.66, 0.96, 21.03], [6.62, 1.91, 22.69], [1.66, 0.96, 24.35], [6.6, 1.93, 27.62], [1.64, 0.97, 29.27], [6.6, 1.91, 30.91], [4.97, 0.96, 7.88], [3.31, 1.91, 9.54], [4.97, 0.95, 11.18], [3.31, 1.91, 14.47], [4.96, 0.96, 16.13], [3.31, 1.91, 17.79], [4.96, 0.96, 21.03], [3.31, 1.91, 22.69], [4.96, 0.96, 24.35], [3.29, 1.93, 27.61], [4.93, 0.97, 29.27], [3.29, 1.92, 30.95], [3.31, 3.82, 7.88], [1.66, 4.78, 9.54], [3.31, 3.82, 11.18], [1.66, 4.78, 14.47], [3.31, 3.82, 16.13], [1.66, 4.78, 17.79], [3.31, 3.82, 21.03], [1.66, 4.78, 22.69], [3.31, 3.82, 24.35], [1.64, 4.78, 27.61], [3.29, 3.83, 29.28], [1.64, 4.79, 30.94], [1.66, 6.69, 7.88], [0.0, 7.64, 9.54], [1.66, 6.69, 11.18], [6.62, 7.64, 14.47], [1.66, 6.69, 16.13], [6.62, 7.64, 17.79], [1.66, 6.69, 21.03], [6.62, 7.64, 22.69], [1.66, 6.69, 24.35], [6.6, 7.65, 27.61], [1.65, 6.69, 29.26], [6.6, 7.67, 30.88], [0.0, 3.82, 7.88], [4.97, 4.78, 9.54], [0.0, 3.82, 11.18], [4.96, 4.78, 14.47], [6.62, 3.82, 16.13], [4.96, 4.78, 17.79], [6.62, 3.82, 21.03], [4.96, 4.78, 22.69], [6.62, 3.82, 24.35], [4.94, 4.78, 27.62], [6.6, 3.84, 29.27], [4.94, 4.8, 30.93], [4.97, 6.69, 7.88], [3.31, 7.64, 9.54], [4.97, 6.69, 11.18], [3.31, 7.64, 14.47], [4.96, 6.69, 16.13], [3.31, 7.64, 17.79], [4.96, 6.69, 21.03], [3.31, 7.64, 22.69], [4.96, 6.69, 24.35], [3.29, 7.66, 27.6], [4.93, 6.7, 29.26], [3.29, 7.66, 30.94], [3.31, 9.55, 7.88], [1.66, 10.51, 9.54], [3.31, 9.55, 11.18], [1.66, 10.51, 14.47], [3.31, 9.56, 16.13], [1.66, 10.51, 17.79], [3.31, 9.56, 21.03], [1.66, 10.51, 22.69], [3.31, 9.56, 24.35], [1.64, 10.53, 27.6], [3.28, 9.56, 29.27], [1.64, 10.52, 30.93], [0.0, 9.55, 7.88], [4.97, 10.51, 9.54], [0.0, 9.55, 11.18], [4.96, 10.51, 14.47], [6.62, 9.56, 16.13], [4.96, 10.51, 17.79], [6.62, 9.56, 21.03], [4.96, 10.51, 22.69], [6.62, 9.56, 24.35], [4.94, 10.53, 27.61], [6.6, 9.58, 29.25], [4.94, 10.52, 30.91], [6.36, 11.02, 52.62], [1.93, 11.02, 51.19], [5.23, 1.47, 51.23], [4.11, 11.02, 49.71], [0.84, 1.47, 49.69], [6.32, 11.02, 48.21], [3.04, 1.47, 48.2], [5.23, 1.47, 46.42], [1.92, 11.02, 46.42], [0.82, 1.47, 44.62], [4.13, 11.02, 44.62], [3.03, 1.47, 43.12], [6.34, 11.02, 43.12], [5.23, 1.47, 41.62], [1.92, 11.02, 41.62], [4.13, 11.02, 39.82], [0.82, 1.47, 39.82], [6.35, 11.03, 38.01], [3.02, 1.47, 38.02], [1.95, 11.03, 36.5], [5.22, 1.47, 36.52], [4.12, 11.03, 35.03], [0.84, 1.48, 35.02], [6.35, 11.04, 33.55], [6.36, 3.38, 52.62], [1.93, 3.38, 51.19], [5.23, 5.29, 51.23], [4.11, 3.38, 49.71], [0.84, 5.29, 49.69], [6.32, 3.38, 48.21], [3.04, 5.29, 48.2], [5.23, 5.29, 46.42], [1.92, 3.38, 46.42], [0.82, 5.29, 44.62], [4.13, 3.38, 44.62], [3.03, 5.29, 43.12], [6.34, 3.38, 43.12], [5.23, 5.29, 41.62], [1.92, 3.38, 41.62], [4.13, 3.38, 39.82], [0.82, 5.29, 39.82], [6.35, 3.38, 38.01], [3.01, 5.29, 38.03], [1.95, 3.38, 36.51], [5.21, 5.29, 36.54], [4.12, 3.38, 35.04], [0.83, 5.29, 35.04], [6.32, 3.4, 33.55], [6.36, 7.2, 52.62], [1.93, 7.2, 51.19], [5.23, 9.11, 51.23], [4.11, 7.2, 49.71], [0.84, 9.11, 49.69], [6.32, 7.2, 48.21], [3.04, 9.11, 48.2], [5.23, 9.11, 46.42], [1.92, 7.2, 46.42], [0.82, 9.11, 44.62], [4.13, 7.2, 44.62], [3.03, 9.11, 43.12], [6.34, 7.2, 43.12], [5.23, 9.11, 41.62], [1.92, 7.2, 41.62], [4.13, 7.2, 39.82], [0.82, 9.11, 39.82], [6.34, 7.21, 38.02], [3.01, 9.12, 38.02], [1.94, 7.2, 36.53], [5.21, 9.12, 36.53], [4.1, 7.2, 35.06], [0.83, 9.11, 35.03], [6.29, 7.18, 33.65]], "largest_force_eV_per_A": 0.026}, "notes_on_the_results": {"warnings": ["NaLuS₂'s bare levels, and so the dipole, are those of its partly filled plane, and may be far from a real surface's. So may the line-up, where the crystals hardly bond."]}, "run_times": ["structure search with the learned potential PET-MAD and D3 (168 atoms): 158 s on 16 vCPUs (AMD EPYC).", "r²SCAN+rVV10 potentials and edges of a bulk crystal in our DFT code (6 atoms): 5 s on 16 vCPUs (AMD EPYC).", "HSE06 band edges of a bulk crystal in our DFT code (6 atoms): 9 s on 16 vCPUs (AMD EPYC).", "r²SCAN+rVV10 potentials and edges of a bulk crystal in our DFT code (4 atoms): 4 s on 16 vCPUs (AMD EPYC).", "HSE06 band edges of a bulk crystal in our DFT code (4 atoms): 17 s on 16 vCPUs (AMD EPYC).", "r²SCAN+rVV10 relaxation of a slab in our DFT code, 2 runs (72 to 168 atoms): 142 to 9,031 s each on 16 vCPUs (AMD EPYC, Intel Xeon).", "r²SCAN+rVV10 single point of a slab in our DFT code, 2 runs (72 to 168 atoms): 95 to 4,645 s each on 16 vCPUs (AMD EPYC).", "r²SCAN+rVV10 relaxation of a slab in our DFT code (96 atoms): 140 s on 16 vCPUs (AMD EPYC).", "r²SCAN+rVV10 single point of a slab in our DFT code (96 atoms): 67 s on 16 vCPUs (AMD EPYC)."]}